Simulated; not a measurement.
{"material": "Pnnm CrB₄(100) on Pna2₁ BiInO₃(100)", "family": "metals on semiconductors and insulators", "design": {"substrate": "BiInO3", "film": "CrB4", "fit": 1}, "method": "One abrupt interface between two stoichiometric slabs in vacuum, at 0 K, with the film strained to the substrate. Indices are on the axes of each space group's standard setting. Each crystal was relaxed beforehand in r²SCAN+rVV10 in VASP. The learned potential PET-MAD ranked its faces and endings, and with D3 chose the arrangement, and but for magnetic metals and some other magnets set the film's thinning and inner displacements and each slab's far face, which DFT holds as they are. r²SCAN+rVV10 in our DFT code (PAW, 480 eV, dipole correction) relaxed up to 6 Å on each side of the interface, and the same atoms of each slab alone, for up to three pairs of endings. The values are those of the pair with the highest work of separation less the cost of its two cuts, which is the potential's less what the bare slabs gain in DFT. Band edges are those of the unstrained bulk crystals in HSE06, plus any spin–orbit shift, lined up by the atoms' potentials in each slab's middle, and followed to the interface along any field there. The spin–orbit shifts of BiInO₃ are HSE06's own, on that build. They're how far the whole zone's edges move, against the mean potential, when the coupling is turned on.", "check_against_measurements": {"summary": "The barriers were compared with published measurements on 249 pairs, whatever face was measured and with a pair's two barriers related by its measured gap, and were 0.45 eV off for electrons and 0.53 for holes (root mean square), with the largest misses on wide gaps. Their differences between two substrates under one metal beat predicting none, though for electrons only narrowly without the gaps of over 5 eV, but those between two metals on one substrate didn't: they were 0.44 eV off against 0.38, though 70% of those measured at 0.2 eV or more had the right sign. The works were compared with those of 62 pairs, mostly from liquid drops on ceramics or glass and then raised by 28% (the median by which the solid metals' calculated surface energies exceed their liquids' measured surface tensions), and were 0.76 J/m² too high on average, most of all on nitrides, SiC and diamond, and their differences were worse than predicting none (1.04 against 0.54 J/m²). The dipole is unchecked. Where two metals' barriers were calculated to differ by 0.65 eV or more, the measured difference was typically a third of that, so a ranking of metals is the calculation's, and may not hold in real contacts. The 25 electron barriers that were calculated at 0.6 eV or less, with 1.5 eV or more for holes, were 0.5 eV too low on average. About a fifth of the library was added after this comparison: most of its magnets, ordered alloys and semimetals, every crystal of over 24 atoms, and those with Pr, Nd or a noble gas. Eleven electron barriers with those metals, seven of them Cr's, were then 0.77 eV off, or 0.43 without Cr on BN, which was 2.2 eV too low. Three more were stopped unfinished.", "properties": {"electron barrier": {"bar": "missed, with an error in a change of substrate of 0.63 eV, against a bar of 0.40 and 1.31 for predicting no change", "least_change_taken_as_resolved": "0.65 eV"}, "hole barrier": {"bar": "missed, with an error in a change of substrate of 0.80 eV, against a bar of 0.40 and 1.71 for predicting no change", "least_change_taken_as_resolved": "0.8 eV"}}, "failed": {"a barrier's change between two metals on one substrate": "an error of 0.44 eV, against a bar of 0.40 and 0.38 for predicting no change", "work of separation": "an error in a change of 1.04 J/m², against a bar of 0.45 and 0.54 for predicting no change"}}, "known_limit": "Against measurements of liquid metals on crystals with a gap, this method's works of separation did worse than predicting no change. They are those of ideal, clean faces, and can be many times the measured ones, above all on diamond, SiC and nitrides.", "warnings": ["Nothing tests how far the two crystals would react in time, or whether this interface could be grown. Other faces, endings or oxygen contents can give very different values."], "caution": "Some of these results are doubtful; see the notes after them.", "substrate": {"formula": "BiInO3", "space_group": "Pna2_1", "lattice_lengths_A": [5.972, 5.618, 8.322], "face": "(100)", "cells_in_the_ending": 1, "outer_planes_before_relaxing": "O₂, BiO at 0.9 Å, In₂O at 1.3 Å, Bi at 1.6 Å", "on_the_relaxed_bare_face": "each element's outermost atom lies at a depth of 0.0 Å for O, 0.5 Å for Bi and 1.1 Å for In", "hse06_gap_eV": 3.68, "r2scan_rvv10_gap_without_spin_orbit_coupling_eV": 3.42, "spin_orbit_coupling_included": true, "bare_ionisation_energy_eV": 6.91, "bare_electron_affinity_eV": 3.23}, "film": {"formula": "CrB4", "space_group": "Pnnm", "lattice_lengths_A": [4.706, 5.452, 2.845], "face": "(100)", "cells_in_the_ending": 1, "outer_planes_before_relaxing": "Cr, B₂ at 0.9 Å, B₂ at 1.4 Å, Cr at 2.4 Å", "on_the_relaxed_bare_face": "each element's outermost atom lies at a depth of 0.0 Å for Cr and 0.8 Å for B", "note": "The lattice lengths are the unstrained crystal's, and the bare levels the strained film's.", "bare_work_function_eV": null}, "fit": "3 cells of CrB₄(100) on 1 of BiInO₃(100), with [010] along [010], in 46.8 Å² and 145 atoms; the film is strained by +3.1% and −2.5% in the plane and +0.1% along its normal", "values": {"electron_barrier_eV": 0.76, "hole_barrier_eV": 2.91, "work_of_separation_J_per_m2": 2.93, "shortest_distance_across_A": 1.95, "interface_dipole_eV": null}, "standard_errors": {}, "definitions": {"electron_barrier_eV": "The substrate's conduction edge less the Fermi level.", "hole_barrier_eV": "The Fermi level less the substrate's valence edge.", "work_of_separation_J_per_m2": "The energy to part the interface into two relaxed slabs, with the film still strained.", "shortest_distance_across_A": "The shortest distance between an atom of the substrate and one of the film.", "interface_dipole_eV": "How far joining raises the film's levels against the substrate's, from where a common vacuum level puts them."}, "search": ["the learned potential PET-MAD, with D3's dispersion, relaxed 48 placings of 3 pairs of endings, and has a work of separation of 3.00 J/m² for this one", "BiInO₃ ends, before relaxing and in one cell of its face, in O₂, BiO at 0.9 Å, In₂O at 1.3 Å, Bi at 1.6 Å", "CrB₄ ends, before relaxing and in one cell of its face, in Cr, B₂ at 0.9 Å, B₂ at 1.4 Å, Cr at 2.4 Å"], "other_endings": null, "bonding": "shortest distance across 1.95 Å (Cr–O, the film's atom first); contacts within 1.17 times their covalent radii and 0.7 Å of both atoms' shortest: Cr–O 12.8 per nm² at 1.95–2.37 Å, B–Bi 8.6 per nm² at 2.57–2.69 Å", "structure": {"cell_A": [[5.618, 0.0, 0.0], [0.0, 8.322, 0.0], [0.0, 0.0, 46.08]], "symbols": "O O Bi O In In O Bi O O O O Bi O In In O Bi O O O O Bi O In In O Bi O O O O Bi O In In O Bi O O O O Bi O In In O Bi O O O O Bi O In In O Bi O O O O Bi O In In O Bi O O B B B B Cr B B B B Cr B B B B Cr B B B B Cr B B B B Cr B B B B Cr B B B B Cr B B B B Cr B B B B Cr B B B B Cr B B B B Cr B B B B Cr B B B B Cr B B B B Cr B B B B Cr", "substrate_atoms": 70, "positions_from_the_learned_potential_A": [[3.83, 5.84, 6.96], [3.94, 1.86, 7.03], [3.04, 0.0, 7.5], [0.73, 3.95, 7.66], [5.56, 5.93, 8.09], [0.02, 2.03, 8.16], [4.98, 8.03, 8.35], [2.85, 4.31, 8.15], [1.87, 6.19, 8.93], [1.8, 1.15, 9.05], [4.52, 5.35, 9.85], [4.77, 1.95, 10.11], [5.58, 8.25, 10.66], [2.13, 3.85, 10.65], [2.78, 5.98, 10.97], [2.78, 1.85, 10.93], [3.44, 8.02, 11.24], [5.61, 4.11, 11.37], [0.9, 6.11, 11.97], [1.09, 1.2, 12.2], [3.9, 5.37, 12.73], [3.71, 1.94, 12.98], [2.82, 8.31, 13.61], [0.64, 3.87, 13.68], [5.62, 6.02, 13.96], [0.0, 1.86, 13.96], [4.98, 8.03, 14.24], [2.8, 4.15, 14.31], [1.91, 6.1, 14.94], [1.72, 1.2, 15.19], [4.52, 5.37, 15.72], [4.72, 1.94, 15.97], [5.61, 8.31, 16.6], [2.17, 3.87, 16.67], [2.81, 6.02, 16.94], [2.81, 1.86, 16.95], [3.45, 8.03, 17.22], [0.01, 4.15, 17.3], [0.9, 6.1, 17.93], [1.09, 1.2, 18.17], [3.9, 5.37, 18.7], [3.71, 1.94, 18.95], [2.82, 8.31, 19.58], [0.64, 3.87, 19.65], [5.62, 6.02, 19.93], [0.0, 1.86, 19.93], [4.98, 8.03, 20.21], [2.8, 4.15, 20.28], [1.91, 6.1, 20.91], [1.72, 1.2, 21.16], [4.52, 5.37, 21.69], [4.68, 1.97, 21.94], [5.57, 0.03, 22.52], [2.14, 3.9, 22.58], [2.79, 5.99, 22.94], [2.76, 1.91, 22.92], [3.37, 8.05, 23.21], [5.55, 4.2, 23.21], [0.93, 6.05, 23.95], [0.99, 1.32, 24.08], [3.99, 5.29, 24.58], [3.55, 1.95, 24.96], [2.72, 8.31, 25.46], [0.49, 3.68, 26.83], [5.44, 6.13, 25.77], [5.49, 1.82, 25.8], [4.76, 8.09, 26.06], [3.29, 3.9, 27.26], [1.31, 6.51, 27.15], [1.37, 1.06, 27.14], [1.84, 3.79, 39.12], [5.48, 3.79, 38.87], [2.8, 2.41, 39.01], [4.5, 2.41, 38.63], [0.99, 2.4, 37.86], [3.09, 2.41, 37.1], [4.81, 2.41, 36.78], [2.02, 3.8, 36.52], [0.26, 3.79, 36.24], [3.81, 3.79, 35.49], [1.74, 3.79, 34.71], [5.61, 3.8, 34.45], [2.8, 2.41, 34.17], [4.55, 2.41, 33.91], [1.0, 2.41, 33.13], [3.06, 2.39, 32.38], [4.82, 2.39, 32.12], [1.99, 3.79, 31.83], [0.27, 3.79, 31.6], [3.82, 3.79, 30.85], [1.74, 3.79, 30.01], [5.62, 3.8, 29.76], [2.84, 2.43, 29.4], [4.61, 2.44, 29.3], [1.02, 2.53, 28.43], [1.84, 6.57, 39.12], [5.48, 6.57, 38.87], [2.8, 5.18, 39.01], [4.5, 5.18, 38.63], [0.99, 5.18, 37.86], [3.09, 5.18, 37.1], [4.81, 5.18, 36.78], [2.02, 6.57, 36.52], [0.26, 6.57, 36.24], [3.81, 6.57, 35.49], [1.74, 6.57, 34.71], [5.61, 6.57, 34.45], [2.8, 5.19, 34.17], [4.55, 5.18, 33.91], [1.0, 5.18, 33.13], [3.06, 5.2, 32.38], [4.82, 5.2, 32.12], [1.98, 6.56, 31.76], [0.24, 6.56, 31.58], [3.83, 6.54, 30.78], [1.82, 6.54, 29.91], [0.02, 6.52, 29.67], [2.82, 5.16, 29.41], [4.6, 5.15, 29.29], [1.0, 5.06, 28.43], [1.84, 1.02, 39.12], [5.48, 1.02, 38.87], [2.8, 7.96, 39.01], [4.5, 7.96, 38.63], [0.99, 7.95, 37.86], [3.09, 7.96, 37.1], [4.81, 7.96, 36.78], [2.02, 1.02, 36.52], [0.26, 1.02, 36.24], [3.81, 1.02, 35.49], [1.74, 1.02, 34.71], [5.61, 1.03, 34.45], [2.8, 7.96, 34.17], [4.55, 7.95, 33.91], [1.0, 7.95, 33.13], [3.05, 7.95, 32.34], [4.8, 7.96, 32.09], [1.99, 1.03, 31.76], [0.24, 1.03, 31.58], [3.84, 1.05, 30.77], [1.83, 1.05, 29.9], [0.03, 1.06, 29.67], [2.84, 7.95, 29.4], [4.66, 7.95, 29.36], [1.04, 7.96, 28.42]], "relaxed_positions_A": [[3.83, 5.84, 6.96], [3.94, 1.86, 7.03], [3.04, 0.0, 7.5], [0.73, 3.95, 7.66], [5.56, 5.93, 8.09], [0.02, 2.03, 8.16], [4.98, 8.03, 8.35], [2.85, 4.31, 8.15], [1.87, 6.19, 8.93], [1.8, 1.15, 9.05], [4.52, 5.35, 9.85], [4.77, 1.95, 10.11], [5.58, 8.25, 10.66], [2.13, 3.85, 10.65], [2.78, 5.98, 10.97], [2.78, 1.85, 10.93], [3.44, 8.02, 11.24], [5.61, 4.11, 11.37], [0.9, 6.11, 11.97], [1.09, 1.2, 12.2], [3.9, 5.37, 12.73], [3.71, 1.94, 12.98], [2.82, 8.31, 13.61], [0.64, 3.87, 13.68], [5.62, 6.02, 13.96], [0.0, 1.86, 13.96], [4.98, 8.03, 14.24], [2.8, 4.15, 14.31], [1.91, 6.1, 14.94], [1.72, 1.2, 15.19], [4.52, 5.37, 15.72], [4.72, 1.94, 15.97], [5.61, 8.31, 16.6], [2.17, 3.87, 16.67], [2.81, 6.02, 16.94], [2.81, 1.86, 16.95], [3.45, 8.03, 17.22], [0.01, 4.15, 17.3], [0.9, 6.1, 17.93], [1.09, 1.2, 18.17], [3.9, 5.37, 18.7], [3.71, 1.94, 18.95], [2.82, 8.31, 19.58], [0.64, 3.87, 19.65], [5.62, 6.02, 19.93], [0.0, 1.86, 19.93], [4.98, 8.03, 20.21], [2.8, 4.15, 20.28], [1.91, 6.1, 20.91], [1.72, 1.2, 21.16], [4.52, 5.37, 21.69], [4.67, 1.94, 21.92], [5.57, 0.03, 22.55], [2.17, 3.9, 22.56], [2.79, 6.01, 22.95], [2.76, 1.91, 22.94], [3.39, 8.06, 23.25], [5.55, 4.22, 23.22], [0.94, 6.04, 23.94], [0.99, 1.33, 24.05], [4.01, 5.3, 24.56], [3.59, 1.94, 24.97], [2.81, 8.32, 25.57], [0.4, 3.83, 26.6], [5.49, 6.04, 25.8], [5.53, 1.87, 25.77], [4.86, 8.07, 26.13], [3.26, 3.99, 27.3], [1.41, 6.59, 27.1], [1.43, 1.21, 27.08], [1.74, 3.93, 39.07], [5.38, 3.93, 38.83], [2.7, 2.54, 38.96], [4.4, 2.54, 38.58], [0.89, 2.54, 37.82], [3.0, 2.54, 37.05], [4.71, 2.54, 36.74], [1.92, 3.93, 36.47], [0.16, 3.93, 36.19], [3.71, 3.93, 35.44], [1.64, 3.93, 34.67], [5.51, 3.94, 34.4], [2.7, 2.55, 34.12], [4.45, 2.54, 33.86], [0.91, 2.54, 33.08], [2.97, 2.53, 32.3], [4.72, 2.54, 32.03], [1.91, 3.93, 31.77], [0.16, 3.93, 31.52], [3.71, 3.93, 30.79], [1.63, 3.93, 29.96], [5.5, 3.93, 29.69], [2.7, 2.54, 29.39], [4.51, 2.58, 29.22], [0.91, 2.65, 28.4], [1.74, 6.71, 39.07], [5.38, 6.71, 38.83], [2.7, 5.32, 38.96], [4.4, 5.32, 38.58], [0.89, 5.32, 37.82], [3.0, 5.32, 37.05], [4.71, 5.32, 36.74], [1.92, 6.71, 36.47], [0.16, 6.71, 36.19], [3.71, 6.71, 35.44], [1.64, 6.7, 34.67], [5.51, 6.71, 34.4], [2.7, 5.32, 34.12], [4.45, 5.32, 33.86], [0.91, 5.32, 33.08], [2.97, 5.32, 32.3], [4.72, 5.32, 32.03], [1.89, 6.71, 31.72], [0.17, 6.7, 31.49], [3.73, 6.7, 30.74], [1.67, 6.72, 29.89], [-0.1, 6.69, 29.6], [2.7, 5.32, 29.42], [4.51, 5.29, 29.24], [0.91, 5.25, 28.43], [1.74, 1.16, 39.07], [5.38, 1.16, 38.83], [2.7, 8.09, 38.96], [4.4, 8.09, 38.58], [0.89, 8.09, 37.82], [3.0, 8.09, 37.05], [4.71, 8.09, 36.74], [1.92, 1.16, 36.47], [0.16, 1.16, 36.19], [3.71, 1.16, 35.44], [1.64, 1.15, 34.67], [5.51, 1.16, 34.4], [2.7, 8.1, 34.12], [4.45, 8.09, 33.86], [0.91, 8.09, 33.08], [2.97, 8.09, 32.29], [4.72, 8.09, 32.02], [1.89, 1.15, 31.71], [0.17, 1.16, 31.48], [3.72, 1.16, 30.72], [1.67, 1.15, 29.87], [-0.1, 1.17, 29.56], [2.73, 8.09, 29.34], [4.5, 8.09, 29.27], [0.92, 8.05, 28.33]], "largest_force_eV_per_A": 0.063}, "notes_on_the_results": {"warnings": ["The crystals have begun to react or mix, and the values include that. These atoms have lost at least half of their shortest bonds to their own crystal, and are bonded to the other: 1 O of BiInO₃ (from Bi to Cr) and 1 Bi of BiInO₃ (from O to B).", "The comparison with measurements had no search of the whole zone, and took every spin–orbit shift from r²SCAN, so it doesn't test how the edges of BiInO₃ are found here."], "why_null": "Values of bare_work_function_eV, interface_dipole_eV and other_endings that aren't known to be sound are left out."}, "run_times": ["structure search with the learned potential PET-MAD and D3 (145 atoms): 397 s on 16 vCPUs (AMD EPYC).", "r²SCAN+rVV10 potentials and edges of a bulk crystal in our DFT code (20 atoms): 10 s on 16 vCPUs (AMD EPYC).", "HSE06 band edges of a bulk crystal in our DFT code (20 atoms): 13 s on 60 vCPUs (AMD EPYC).", "r²SCAN+rVV10 relaxation of a slab in our DFT code, 7 runs (70 to 145 atoms): 74 to 1,767 s each on 16 vCPUs (Intel Xeon).", "r²SCAN+rVV10 single point of a slab in our DFT code, 7 runs (70 to 145 atoms): 31 to 517 s each on 16 vCPUs (AMD EPYC, Intel Xeon).", "HSE06 band edges of BiInO₃, at listed points and over the zone, in our DFT code (20 atoms): 39 s on 16 vCPUs (Intel Xeon).", "HSE06 band edges of BiInO₃ over the zone, without and with spin–orbit coupling, each started from r²SCAN, in our DFT code (20 atoms): 426 s on 16 vCPUs (Intel Xeon)."]}